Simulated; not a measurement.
{"film": "amorphous In–Ga–Zn oxide (In:Ga:Zn = 3:1:2)", "defect": "two H in an oxygen vacancy", "series": "Pairs of H in oxygen vacancies in amorphous In–Ga–Zn oxide (In:Ga:Zn = 3:1:2), from site to site", "method": "Plane-wave PAW DFT in our DFT code, at the one k-point (¼, ¼, ¼) and at the film's own fixed lattice. r²SCAN found the structures, with the middle of a smooth cutoff at 330 eV in the searches and then at 540 eV. HSE06, DD-PBE0 and HISS are single points at those structures, at 510 eV. DD-PBE0 has 1/ε∞ = 0.26 of exact exchange, by the film's calculated ε∞, and HISS is a double range-separated hybrid. An even number of electrons was relaxed without spin, and then tested for a lower magnetic state in r²SCAN, but in the hybrids only at saddles with a narrow gap. \"HSE06, relaxed\" is no single point, but has each structure converged again in HSE06. At each charge DFT relaxed starting structures about the site, and for a full shell that stayed there a learned potential proposed more. The lowest form at the site was taken, which needn't be the lowest in the cell. Where hops were searched, it then settled, step by step, into any lower minimum that it reaches with its electrons kept, either over less than 0.2 eV or, if that minimum is no hop away, by a way no higher than its lowest hop. Values are for the settled form unless they say otherwise. At charge 0 only forms with both H on metals were searched, and others may lie lower. At +2, which was searched less widely, the pair is H₂, or one H on metal with a hydroxyl near it. A hop moves an O or H by over 1.5 Å to another site, or changes what an H is bonded to. It keeps any trapped electrons at every minimum and saddle on its way, and in r²SCAN has a barrier back of at least 0.15 eV. Its barrier is r²SCAN's highest saddle over the start, with no zero-point energy or correction for images. Where it has several, those within 0.1 eV of that one were tested too, and some lower ones, as where its prefactor is large. Its rate adds the waiting time over any of them that lengthens the wait by a quarter or more in some method. An untested one may still be the slowest. A rate is along that one way, and counts no time in any minimum but the start. A hop's end may fall further. A single hop may be undone, so these aren't the activation energies of diffusion. Climbing-image nudged elastic bands (NEBs) ran towards the likeliest neighbouring minima. A saddle was sought at each hump, and any that converged was relaxed down both sides, until saddles, or NEBs with no hump, joined the two ends, or a few rounds had run. The lowest hops found are given, with each sort of end in turn. Rates are from harmonic transition-state theory with quantum modes and no thermal expansion, times Skodje and Truhlar's tunnelling factor for a parabolic barrier. A prefactor is one saddle's rate divided by exp(−barrier/kT), so it includes the zero-point energy, which the barrier leaves out. Every method's rate has r²SCAN's prefactor, in which any other mode within 15 cm⁻¹ of zero counts as 15. The modes are the whole cell's, at the lower cutoff. Structures and charges are r²SCAN's. In, Ga and Zn count as bonded to O within 2.65, 2.35 and 2.5 Å, and to H within 2.45, 2.2 and 2.25. A bond to O is broken or made if it passes that by 0.15 Å on both sides. Coordinates are in Å from the O, the vacant site, the H or the middle of two H.", "film's_making": "The film is modelled by 7 cubic, periodic and stoichiometric cells of 168 atoms, with no surface and no hydrogen of their own. A learned potential cooled each from a melt, at 10 K/ps from 1,900 to 700 K, at no pressure. 1 more of this film's cells was dropped for beginning to crystallise. r²SCAN relaxed the cells to zero pressure, though a cube keeps a shear stress of about 1 GPa, and aged them: it put a vacancy (neutral, and +2) or a proton at each O, or a hydride beside each metal atom, relaxed, undid that and relaxed again, and kept any form that was over 0.04 eV lower with no O–O or metal–metal bond. A wider search can still find lower ones. A sputtered or ALD film isn't made so, and its structure may differ.", "known_errors": "At 34 sites r²SCAN's search was repeated with twice the effort and another seed. Of their 50 lowest barriers, 37 stayed within 0.05 eV. The rest moved by a median of 24%, and three several-fold, mostly as the defect began in another form. At the full cutoff and with opposite finite differences, 12 hops' r²SCAN prefactors moved by 0.08 of a decade (root mean square; 20%), but the harmonic approximation itself wasn't tested. Converged again in cells eight times as large, in r²SCAN at the lower cutoff, 61 barriers moved by 0.10 eV (root mean square; 12% of their mean), and most where the defect rearranges the film widely. Nine more had saddles whose filled level lay over r²SCAN's conduction edge or within 0.3 eV of it, and at least four of those ionised. Even with their electrons kept at the defect, the nine fell by 25% on average (17% in HSE06 at those structures), and two by over 75%. At the same structures, 31 r²SCAN barriers differed in VASP by 0.05 eV (root mean square; 6%). Against the RPA at the same structures, 36 barriers of defects with H were on average 12% lower in r²SCAN, and 7 to 8% in HSE06 and DD-PBE0, while HISS's scattered by 12%. For 24 of bare vacancies, the root mean square difference was 5% in HSE06 and DD-PBE0, 10% in r²SCAN and 14% in HISS.", "lab_check": "We found no measured barrier or rate that is known to be this defect's, so these values are unchecked. Models of films' anneals and transistors' drift that were built on like calculations have missed their tests against measurements.", "cell": {"atoms": "In36 Ga12 Zn24 O96", "side_Å": 12.87, "film's_density_g/cm³": 6.19}, "site": "cell 2, site 145 (In2Ga), an O that was chosen at random, apart from its cell's others", "charges": [{"charge": "0", "start": {"vacant_O_site_in_the_perfect_film": {"its_metals_(and_how_many_O_each_has)": "Ga at 1.90 Å (5 O), In at 2.04 Å (5 O), In at 2.20 Å (6 O)", "Bader_charge_e": -1.31, "electron's_potential_energy_over_the_mean_at_O_eV": 0.29}, "hydrogen_is": "two H on metals", "hydrogen": [{"nearest_O_Å": 2.675, "its_metals": "In at 1.80 Å (3 O), In at 2.10 Å (5 O)", "other_H_Å": 2.509, "Bader_charge_e": -0.44}, {"nearest_O_Å": 2.558, "its_metals": "Ga at 1.71 Å (5 O), In at 2.18 Å (3 O)", "other_H_Å": 2.509, "Bader_charge_e": -0.5}]}, "search": "61 relaxations at neighbouring places, 12 NEBs and 15 saddles", "ionising": "It can give electrons to the conduction band, as it becomes one H on metal and a hydroxyl. In r²SCAN the lowest such way found has its top 1.14 eV over the start. That is only an upper bound, and has no rate, since the band lies well over its true edge at this k-point.", "hops": "None with a converged saddle and its electrons trapped all the way was found within about 3.5 eV, which doesn't show that there is none."}], "note_on_the_runs": "A run of rough relaxations has up to four, with the time of all and the steps of the longest.", "run_times": ["rough r²SCAN relaxations of a search, in our DFT code, 16 runs (169 atoms): 317 to 736 s each on 8 vCPUs (AMD EPYC).", "rough r²SCAN bands, with their saddles and descents, in our DFT code, 12 runs (169 atoms): 187 to 3,264 s each on 8 vCPUs (AMD EPYC).", "r²SCAN saddle search and single point, in our DFT code (169 atoms): 302 s on 8 vCPUs (AMD EPYC)."]}